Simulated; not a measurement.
{"material": "Pbcn Mo₂C(010) on Pnma YScO₃(110)", "family": "metals on semiconductors and insulators", "design": {"substrate": "YScO3", "film": "Mo2C", "fit": 1}, "method": "One abrupt interface between two stoichiometric slabs in vacuum, at 0 K, with the film strained to the substrate. Indices are on the axes of each space group's standard setting. Each crystal was relaxed beforehand in r²SCAN+rVV10 in VASP. The learned potential PET-MAD ranked its faces and endings, and with D3 chose the arrangement, and but for magnetic metals and some other magnets set the film's thinning and inner displacements and each slab's far face, which DFT holds as they are. r²SCAN+rVV10 in our DFT code (PAW, 480 eV, dipole correction) relaxed up to 6 Å on each side of the interface, and the same atoms of each slab alone, for up to three pairs of endings. The values are those of the pair whose joined cell has the lowest energy in that DFT, once their unlike far faces are allowed for. The joined cells have the same atoms, and what one far face costs more than another is taken from single points of the same method, on slabs as wide as one repeat of the ending, which have those far faces, as the potential relaxed them, under the same top. Band edges are those of the unstrained bulk crystals in HSE06, plus any spin–orbit shift, lined up by the atoms' potentials in each slab's middle, and followed to the interface along any field there. The spin–orbit shifts of YScO₃ are from r²SCAN in VASP.", "check_against_measurements": {"summary": "The barriers were compared with published measurements on 249 pairs, whatever face was measured and with a pair's two barriers related by its measured gap, and were 0.45 eV off for electrons and 0.53 for holes (root mean square), with the largest misses on wide gaps. Their differences between two substrates under one metal beat predicting none, though for electrons only narrowly without the gaps of over 5 eV, but those between two metals on one substrate didn't: they were 0.44 eV off against 0.38, though 70% of those measured at 0.2 eV or more had the right sign. The works were compared with those of 62 pairs, mostly from liquid drops on ceramics or glass and then raised by 28% (the median by which the solid metals' calculated surface energies exceed their liquids' measured surface tensions), and were 0.76 J/m² too high on average, most of all on nitrides, SiC and diamond, and their differences were worse than predicting none (1.04 against 0.54 J/m²). The dipole is unchecked. Where two metals' barriers were calculated to differ by 0.65 eV or more, the measured difference was typically a third of that, so a ranking of metals is the calculation's, and may not hold in real contacts. The 25 electron barriers that were calculated at 0.6 eV or less, with 1.5 eV or more for holes, were 0.5 eV too low on average. About a fifth of the library was added after this comparison: most of its magnets, ordered alloys and semimetals, every crystal of over 24 atoms, and those with Pr, Nd or a noble gas. Eleven electron barriers with those metals, seven of them Cr's, were then 0.77 eV off, or 0.43 without Cr on BN, which was 2.2 eV too low. Three more were stopped unfinished.", "properties": {"electron barrier": {"bar": "missed, with an error in a change of substrate of 0.63 eV, against a bar of 0.40 and 1.31 for predicting no change", "least_change_taken_as_resolved": "0.65 eV"}, "hole barrier": {"bar": "missed, with an error in a change of substrate of 0.80 eV, against a bar of 0.40 and 1.71 for predicting no change", "least_change_taken_as_resolved": "0.8 eV"}}, "failed": {"a barrier's change between two metals on one substrate": "an error of 0.44 eV, against a bar of 0.40 and 0.38 for predicting no change", "work of separation": "an error in a change of 1.04 J/m², against a bar of 0.45 and 0.54 for predicting no change"}}, "known_limit": "Against measurements of liquid metals on crystals with a gap, this method's works of separation did worse than predicting no change. They are those of ideal, clean faces, and can be many times the measured ones, above all on diamond, SiC and nitrides.", "warnings": ["Nothing tests how far the two crystals would react in time, or whether this interface could be grown. Other faces, endings or oxygen contents can give very different values."], "caution": "Some of these results are doubtful; see the notes after them.", "substrate": {"formula": "YScO3", "space_group": "Pnma", "lattice_lengths_A": [5.715, 7.888, 5.417], "face": "(110)", "cells_in_the_ending": 1, "outer_planes_before_relaxing": "O₂, YO at 0.7 Å, Sc₂ at 1.4 Å, YO at 2.1 Å (the cut goes through a plane of YO₃, and leaves it partly filled, with O₂)", "on_the_relaxed_bare_face": "each element's outermost atom lies at a depth of 0.0 Å for O, 0.5 Å for Y and 1.2 Å for Sc", "hse06_gap_eV": 6.29, "r2scan_rvv10_gap_without_spin_orbit_coupling_eV": 5.03, "spin_orbit_coupling_included": true, "bare_ionisation_energy_eV": 7.58, "bare_electron_affinity_eV": 1.28}, "film": {"formula": "Mo2C", "space_group": "Pbcn", "lattice_lengths_A": [4.721, 6.046, 5.207], "face": "(010)", "cells_in_the_ending": 1, "outer_planes_before_relaxing": "Mo₂C, Mo₂C at 1.5 Å", "on_the_relaxed_bare_face": "each element's outermost atom lies at a depth of 0.0 Å for C and 0.3 Å for Mo", "note": "The lattice lengths are the unstrained crystal's, and the bare levels the strained film's.", "bare_work_function_eV": 4.17}, "fit": "2 cells of Mo₂C(010) on 1 of YScO₃(110), with [001] along [001], in 52.8 Å² and 128 atoms; the film is strained by +4.0% and +3.2% in the plane and −3.5% along its normal", "values": {"electron_barrier_eV": 2.32, "hole_barrier_eV": 3.97, "work_of_separation_J_per_m2": 2.13, "shortest_distance_across_A": 1.99, "interface_dipole_eV": 0.57}, "standard_errors": {"work_of_separation_J_per_m2": 0.06, "electron_barrier_eV": 0.28, "hole_barrier_eV": 0.28, "interface_dipole_eV": 0.58}, "definitions": {"electron_barrier_eV": "The substrate's conduction edge less the Fermi level.", "hole_barrier_eV": "The Fermi level less the substrate's valence edge.", "work_of_separation_J_per_m2": "The energy to part the interface into two relaxed slabs, with the film still strained.", "shortest_distance_across_A": "The shortest distance between an atom of the substrate and one of the film.", "interface_dipole_eV": "How far joining raises the film's levels against the substrate's, from where a common vacuum level puts them.", "standard_errors": "Rough allowances for tied endings, a field in a slab, charge in r²SCAN's bands or a semimetal's gap on the k-mesh. They aren't statistical, and leave out the method's own error."}, "search": ["the learned potential PET-MAD, with D3's dispersion, relaxed 64 placings of 4 pairs of endings, and has a work of separation of 2.29 J/m² for this one", "YScO₃ ends, before relaxing and in one cell of its face, in O₂, YO at 0.7 Å, Sc₂ at 1.4 Å, YO at 2.1 Å (the cut goes through a plane of YO₃, and leaves it partly filled, with O₂)", "Mo₂C ends, before relaxing and in one cell of its face, in Mo₂C, Mo₂C at 1.5 Å"], "other_endings": ["in the same DFT with YScO₃ ending in Y, O₂ at 0.5 Å, O at 0.9 Å, Sc₂ at 1.5 Å (the cut goes through a plane of YO₃, and leaves it partly filled, with O₂), which ranks 0.02 J/m² behind: electron barrier 2.87 eV, hole barrier 3.42 eV, dipole +1.73 eV and work of separation 2.01 J/m², with a bare ionisation energy of 5.86 eV for YScO₃ and Mo–O nearest across (its joined cell's furthest atom, of Y, moved 0.62 Å)", "in the same DFT with Mo₂C ending in another arrangement of the same planes, which ranks 0.11 J/m² behind: electron barrier 2.34 eV, hole barrier 3.96 eV, dipole +0.75 eV and work of separation 2.32 J/m², with a bare work function of 4.37 eV for Mo₂C and Mo–O nearest across (its joined cell's furthest atom, of O, moved 0.70 Å)", "another pair of endings ties with the first in this ranking, so its values could have come first"], "bonding": "shortest distance across 1.99 Å (Mo–O, the film's atom first); contacts within 1.17 times their covalent radii and 0.7 Å of both atoms' shortest: Mo–O 5.7 per nm² at 1.99–2.06 Å, C–Sc 1.9 per nm² at 2.41 Å, C–Y 1.9 per nm² at 2.45 Å", "structure": {"cell_A": [[5.417, 0.0, 0.0], [0.0, 9.741, 0.0], [0.0, 0.0, 44.8]], "symbols": "O O Y O Sc Sc O Y O O O O Y O Sc Sc O Y O O O O Y O Sc Sc O Y O O O O Y O Sc Sc O Y O O O O Y O Sc Sc O Y O O O O Y O Sc Sc O Y O O O O Y O Sc Sc O Y O O O O Y O Sc Sc O Y O O C Mo Mo Mo Mo C C Mo Mo Mo Mo C C Mo Mo Mo Mo C C Mo Mo Mo Mo C C Mo Mo Mo Mo C C Mo Mo Mo Mo C C Mo Mo Mo Mo C C Mo Mo Mo Mo C", "substrate_atoms": 80, "positions_from_the_learned_potential_A": [[0.7, 5.64, 7.29], [3.44, 7.28, 7.82], [2.66, 5.24, 7.86], [3.9, 3.23, 8.0], [2.57, 2.07, 8.82], [5.25, 6.8, 8.54], [1.34, 0.5, 9.04], [2.68, 8.5, 9.52], [1.79, 3.79, 9.51], [4.27, 5.47, 9.77], [1.55, 6.61, 9.88], [4.78, 8.32, 10.04], [5.09, 3.46, 9.94], [3.81, 1.44, 10.24], [0.12, 0.33, 10.8], [2.6, 5.18, 10.97], [1.7, 8.98, 11.53], [0.08, 7.03, 11.77], [0.75, 2.13, 11.69], [3.72, 3.71, 11.98], [1.01, 5.01, 12.21], [3.38, 6.6, 12.32], [2.85, 1.66, 12.35], [4.4, 9.49, 12.6], [2.71, 8.38, 13.21], [0.0, 3.51, 13.21], [1.03, 7.31, 13.79], [2.61, 5.32, 14.07], [2.01, 0.43, 14.1], [4.39, 2.05, 14.32], [1.68, 3.3, 14.41], [4.71, 4.92, 14.63], [5.31, 0.02, 14.66], [3.73, 7.78, 14.94], [0.0, 6.71, 15.52], [2.71, 1.84, 15.52], [1.68, 5.63, 16.1], [0.1, 3.65, 16.39], [0.7, 8.49, 16.42], [3.73, 0.37, 16.63], [1.03, 1.62, 16.73], [3.41, 3.24, 16.94], [2.81, 8.09, 16.97], [4.39, 6.11, 17.26], [2.71, 5.03, 17.84], [0.0, 0.16, 17.84], [1.03, 3.95, 18.42], [2.61, 1.97, 18.7], [2.01, 6.82, 18.73], [4.39, 8.44, 18.95], [1.68, 9.68, 19.04], [4.71, 1.56, 19.26], [5.31, 6.41, 19.29], [3.73, 4.43, 19.57], [0.0, 3.35, 20.15], [2.71, 8.22, 20.15], [1.67, 2.24, 20.8], [0.13, 0.35, 21.04], [0.66, 5.14, 21.06], [3.71, 6.75, 21.22], [1.04, 8.06, 21.43], [3.43, 9.6, 21.71], [2.79, 4.73, 21.55], [4.4, 2.72, 21.81], [2.8, 1.66, 22.55], [5.36, 6.59, 22.38], [1.06, 0.7, 23.25], [2.48, 8.24, 23.46], [2.15, 3.47, 23.28], [4.36, 5.11, 23.55], [1.59, 6.23, 23.57], [4.67, 8.06, 23.85], [0.04, 3.14, 23.7], [3.98, 1.56, 24.34], [5.23, 0.04, 24.79], [2.69, 4.85, 24.76], [1.35, 8.56, 25.44], [0.07, 6.51, 25.43], [0.87, 4.3, 25.45], [3.21, 6.65, 25.58], [2.11, 2.82, 37.51], [3.7, 4.08, 37.23], [0.54, 1.55, 37.23], [3.06, 1.49, 36.09], [1.17, 4.14, 36.09], [4.82, 2.82, 36.1], [2.11, 0.38, 34.54], [0.33, 1.64, 34.55], [3.89, 4.0, 34.55], [1.15, 4.01, 33.15], [3.06, 1.63, 33.16], [4.81, 0.38, 33.12], [2.12, 2.79, 31.67], [3.88, 4.06, 31.61], [0.36, 1.54, 31.58], [3.04, 1.52, 30.22], [1.16, 4.07, 30.34], [4.82, 2.8, 30.2], [2.12, 0.39, 28.64], [0.33, 1.71, 28.64], [3.79, 3.89, 28.69], [0.95, 4.05, 27.46], [3.28, 1.62, 27.42], [4.84, 0.33, 27.12], [2.11, 7.69, 37.51], [3.7, 8.95, 37.23], [0.54, 6.43, 37.23], [3.06, 6.36, 36.09], [1.17, 9.01, 36.09], [4.82, 7.69, 36.1], [2.11, 5.25, 34.54], [0.33, 6.51, 34.55], [3.89, 8.87, 34.55], [1.15, 8.88, 33.15], [3.06, 6.5, 33.16], [4.81, 5.25, 33.12], [2.1, 7.71, 31.68], [3.86, 8.97, 31.58], [0.34, 6.45, 31.62], [3.03, 6.41, 30.34], [1.18, 8.99, 30.27], [4.8, 7.71, 30.22], [2.06, 5.21, 28.78], [0.38, 6.61, 28.72], [3.89, 8.81, 28.66], [1.05, 8.91, 27.41], [3.13, 6.45, 27.53], [4.75, 5.26, 27.44]], "relaxed_positions_A": [[0.7, 5.64, 7.29], [3.44, 7.28, 7.82], [2.66, 5.24, 7.86], [3.9, 3.23, 8.0], [2.57, 2.07, 8.82], [5.25, 6.8, 8.54], [1.34, 0.5, 9.04], [2.68, 8.5, 9.52], [1.79, 3.79, 9.51], [4.27, 5.47, 9.77], [1.55, 6.61, 9.88], [4.78, 8.32, 10.04], [5.09, 3.46, 9.94], [3.81, 1.44, 10.24], [0.12, 0.33, 10.8], [2.6, 5.18, 10.97], [1.7, 8.98, 11.53], [0.08, 7.03, 11.77], [0.75, 2.13, 11.69], [3.72, 3.71, 11.98], [1.01, 5.01, 12.21], [3.38, 6.6, 12.32], [2.85, 1.66, 12.35], [4.4, 9.49, 12.6], [2.71, 8.38, 13.21], [0.0, 3.51, 13.21], [1.03, 7.31, 13.79], [2.61, 5.32, 14.07], [2.01, 0.43, 14.1], [4.39, 2.05, 14.32], [1.68, 3.3, 14.41], [4.71, 4.92, 14.63], [5.31, 0.02, 14.66], [3.73, 7.78, 14.94], [0.0, 6.71, 15.52], [2.71, 1.84, 15.52], [1.68, 5.63, 16.1], [0.1, 3.65, 16.39], [0.7, 8.49, 16.42], [3.73, 0.37, 16.63], [1.03, 1.62, 16.73], [3.41, 3.24, 16.94], [2.81, 8.09, 16.97], [4.39, 6.11, 17.26], [2.71, 5.03, 17.84], [0.0, 0.16, 17.84], [1.03, 3.95, 18.42], [2.61, 1.97, 18.7], [2.01, 6.82, 18.73], [4.39, 8.44, 18.95], [1.68, 9.68, 19.04], [4.71, 1.56, 19.26], [5.31, 6.41, 19.29], [3.73, 4.43, 19.57], [0.0, 3.35, 20.15], [2.71, 8.22, 20.15], [1.68, 2.25, 20.77], [0.11, 0.34, 21.07], [0.67, 5.14, 21.04], [3.72, 6.74, 21.19], [1.02, 8.04, 21.38], [3.41, 9.59, 21.67], [2.78, 4.72, 21.57], [4.42, 2.71, 21.81], [2.79, 1.65, 22.55], [5.34, 6.59, 22.38], [1.07, 0.66, 23.24], [2.49, 8.24, 23.49], [2.11, 3.46, 23.28], [4.34, 5.09, 23.52], [1.59, 6.23, 23.54], [4.67, 8.07, 23.81], [0.01, 3.11, 23.76], [3.96, 1.47, 24.27], [5.24, 0.03, 24.79], [2.65, 4.87, 24.75], [1.33, 8.51, 25.44], [0.06, 6.51, 25.43], [0.82, 4.33, 25.43], [3.24, 6.66, 25.53], [2.17, 2.84, 37.55], [3.75, 4.11, 37.26], [0.59, 1.58, 37.26], [3.11, 1.52, 36.12], [1.22, 4.16, 36.12], [4.88, 2.84, 36.14], [2.16, 0.41, 34.58], [0.38, 1.66, 34.58], [3.94, 4.02, 34.58], [1.2, 4.04, 33.19], [3.12, 1.65, 33.19], [4.87, 0.41, 33.16], [2.18, 2.81, 31.67], [3.96, 4.06, 31.64], [0.4, 1.58, 31.62], [3.09, 1.51, 30.24], [1.23, 4.12, 30.35], [4.9, 2.82, 30.19], [2.17, 0.39, 28.66], [0.4, 1.73, 28.59], [3.91, 3.91, 28.66], [1.09, 4.1, 27.46], [3.28, 1.67, 27.47], [4.88, 0.41, 27.15], [2.17, 7.71, 37.55], [3.75, 8.98, 37.26], [0.59, 6.45, 37.26], [3.11, 6.39, 36.12], [1.22, 9.03, 36.12], [4.88, 7.71, 36.14], [2.16, 5.28, 34.58], [0.38, 6.53, 34.58], [3.94, 8.89, 34.58], [1.2, 8.91, 33.19], [3.12, 6.52, 33.19], [4.87, 5.28, 33.16], [2.15, 7.74, 31.68], [3.93, 8.98, 31.63], [0.37, 6.49, 31.65], [3.08, 6.42, 30.36], [1.24, 9.05, 30.29], [4.84, 7.75, 30.22], [2.16, 5.24, 28.8], [0.44, 6.65, 28.72], [3.97, 8.83, 28.62], [1.1, 8.92, 27.42], [3.17, 6.48, 27.52], [4.83, 5.33, 27.47]], "largest_force_eV_per_A": 0.032}, "notes_on_the_results": {"warnings": ["YScO₃'s bare levels, and so the dipole, are those of its partly filled plane, and may be far from a real surface's. So may the line-up, where the crystals hardly bond.", "The comparison with measurements ranked the pairs of endings by their works of separation less the learned potential's costs of cutting their faces, and wasn't repeated with this ranking."]}, "run_times": ["structure search with the learned potential PET-MAD and D3 (128 atoms): 312 s on 16 vCPUs (AMD EPYC).", "r²SCAN+rVV10 potentials and edges of a bulk crystal in our DFT code (20 atoms): 13 s on 16 vCPUs (AMD EPYC).", "HSE06 band edges of a bulk crystal in our DFT code (20 atoms): 14 s on 60 vCPUs (AMD EPYC).", "r²SCAN+rVV10 relaxation of a slab in our DFT code, 7 runs (48 to 128 atoms): 53 to 796 s each on 16 vCPUs (AMD EPYC, Intel Xeon).", "r²SCAN+rVV10 single point of a slab in our DFT code, 7 runs (48 to 128 atoms): 44 to 470 s each on 16 vCPUs (Intel Xeon).", "r²SCAN+rVV10 single points of two or three slabs that differ in their far faces, for the ranking, in our DFT code, 2 runs (24 to 80 atoms): 44 to 189 s each on 16 vCPUs (Intel Xeon).", "HSE06 band edges of YScO₃, at listed points and over the zone, in our DFT code (20 atoms): 14 s on 16 vCPUs (AMD EPYC)."]}